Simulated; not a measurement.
{"series": "Pairs of Ca on a site of Zr with a defect on a site of Zr in monoclinic ZrO2, at the charge -3", "what_changes": "the partner", "about": "These values are gathered from the members' own records, and the series may have further members that aren't given here. A pair of members is compared in the methods that have both. The methods disagree on it if two put it in opposite orders, each by more than any stated margin, and it's otherwise too close to tell if one is within that margin. Signs are counted likewise. A percentage is null where the mean size is within the margin. Agreement between methods doesn't show that they're right.", "quantities": [{"quantity": "the relaxation volume with the Fermi level tied to the valence band's edge, in Å³", "methods_and_checks": ["Plane-wave PAW DFT, from supercells' stresses, with each method on its own lattice. Against measurements, and as a share of their mean size, HSE06 missed the volumes of 12 dopants in Si, Ge, GaAs and diamond by 20% on average, the pressure shifts of 16 levels in Si, Ge, GaAs and InP by 19%, and the traceless dipoles of 6 defects in Si and diamond by 26%, with every clear sign right. Most of those levels' shifts are largely the band's own. No other host was checked, and so no oxide or nitride."], "members": [{"member": "Nb on a site of Zr", "note": "In the search this pair lay above its separated parts at every Fermi level, so it isn't bound, and would last only while they can't move.", "HSE06": 9.1, "DD-r²SCAN": 12.7, "r²SCAN": 11.8}, {"member": "Ti on a site of Zr", "note": "In the search this pair lay above its separated parts at every Fermi level, so it isn't bound, and would last only while they can't move.", "HSE06": 7.0, "DD-r²SCAN": 9.7, "r²SCAN": 9.0}], "agreement": {"margin": 0.7, "all methods": {"on_each_member's_sign": {"agree": 2, "disagree": 0}, "on_each_pair's_order": {"agree": 1, "disagree": 0}}, "DD-r²SCAN against HSE06": {"on_each_member's_sign": {"agree": 2, "disagree": 0}, "on_each_pair's_order": {"agree": 1, "disagree": 0}, "mean_difference": 3.15, "mean_absolute_difference_as_percent_of_the_mean_size": 39.1, "mean_absolute_difference_in_changes_between_members_as_percent_of_their_mean_size": 42.9}, "r²SCAN against HSE06": {"on_each_member's_sign": {"agree": 2, "disagree": 0}, "on_each_pair's_order": {"agree": 1, "disagree": 0}, "mean_difference": 2.35, "mean_absolute_difference_as_percent_of_the_mean_size": 29.2, "mean_absolute_difference_in_changes_between_members_as_percent_of_their_mean_size": 33.3}}}]}